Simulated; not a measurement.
{"series": "Adsorption of the hydrogen halides on α-cristobalite SiO₂(101) with 2.4 OSiMe₃ and 2.4 OH per nm²", "what_changes": "the halogen", "about": "These values are gathered from the members' own records, and the series may have further members that aren't given here. A pair of members is compared in the methods that have both. The methods disagree on it if two put it in opposite orders, each by more than any stated margin, and it's otherwise too close to tell if one is within that margin. Signs are counted likewise. A percentage is null where the mean size is within the margin. Agreement between methods doesn't show that they're right.", "quantities": [{"quantity": "adsorption energy, in eV", "methods_and_checks": ["Plane-wave PAW DFT, with one adsorbate in a periodic slab's cell. A learned potential proposed the poses, r²SCAN+rVV10 relaxed the best, and the other functionals took its lowest structure, which they relaxed again on metals and left as it was elsewhere, so another form may be lower in them. Each value is for the lowest structure found in which the adsorbate stays whole, counted from the clean slab and the free adsorbate, and is negative for binding. A member that reacted in every start, or in effect in its lowest structure, is missing. Reactions weren't searched for and no barrier was calculated, so a member with no remark on a lower product may be only metastable too. Members can also differ in their cell, as each one's coverage shows, and unlike surfaces in their slab's thickness and in how fully they're ended."], "members": [{"member": "HF", "note": "0.6 per nm²; hydrogen-bonded, reaching below the outermost atoms; its class is unchecked against measurements", "r²SCAN+rVV10": -0.68, "rev-vdW-DF2": -0.63, "RPBE-D3": -0.5, "HSE06-D3": -0.61, "ωB97M-V": -0.61}, {"member": "HCl", "note": "0.6 per nm²; hydrogen-bonded, reaching below the outermost atoms; its class is unchecked against measurements; its own record has a doubt", "r²SCAN+rVV10": -0.49, "rev-vdW-DF2": -0.48, "RPBE-D3": -0.41, "HSE06-D3": -0.49, "ωB97M-V": -0.45}, {"member": "HBr", "note": "0.6 per nm²; hydrogen-bonded, reaching below the outermost atoms; its class is unchecked against measurements", "r²SCAN+rVV10": -0.45, "rev-vdW-DF2": -0.4, "RPBE-D3": -0.37, "HSE06-D3": -0.49, "ωB97M-V": -0.42}, {"member": "HI", "note": "0.6 per nm²; hydrogen-bonded, reaching below the outermost atoms; its class is unchecked against measurements", "r²SCAN+rVV10": -0.36, "rev-vdW-DF2": -0.31, "RPBE-D3": -0.28, "HSE06-D3": -0.46, "ωB97M-V": -0.37}], "agreement": {"margin": 0.05, "all methods": {"on_each_member's_sign": {"agree": 4, "disagree": 0}, "on_each_pair's_order": {"agree": 3, "disagree": 0, "too_close_to_tell": 3}}, "rev-vdW-DF2 against r²SCAN+rVV10": {"on_each_member's_sign": {"agree": 4, "disagree": 0}, "on_each_pair's_order": {"agree": 5, "disagree": 0, "too_close_to_tell": 1}, "mean_difference": 0.04, "mean_absolute_difference_as_percent_of_the_mean_size": 8.1, "mean_absolute_difference_in_changes_between_members_as_percent_of_their_mean_size": 12.0}, "RPBE-D3 against r²SCAN+rVV10": {"on_each_member's_sign": {"agree": 4, "disagree": 0}, "on_each_pair's_order": {"agree": 5, "disagree": 0, "too_close_to_tell": 1}, "mean_difference": 0.105, "mean_absolute_difference_as_percent_of_the_mean_size": 21.2, "mean_absolute_difference_in_changes_between_members_as_percent_of_their_mean_size": 30.0}, "HSE06-D3 against r²SCAN+rVV10": {"on_each_member's_sign": {"agree": 4, "disagree": 0}, "on_each_pair's_order": {"agree": 3, "disagree": 0, "too_close_to_tell": 3}, "mean_difference": -0.0175, "mean_absolute_difference_as_percent_of_the_mean_size": 10.6, "mean_absolute_difference_in_changes_between_members_as_percent_of_their_mean_size": 55.0}, "ωB97M-V against r²SCAN+rVV10": {"on_each_member's_sign": {"agree": 4, "disagree": 0}, "on_each_pair's_order": {"agree": 4, "disagree": 0, "too_close_to_tell": 2}, "mean_difference": 0.0325, "mean_absolute_difference_as_percent_of_the_mean_size": 7.6, "mean_absolute_difference_in_changes_between_members_as_percent_of_their_mean_size": 25.0}}}]}